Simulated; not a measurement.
{"material": "Fm-3m LaS(100) on I4mm BaSrTi₂O₆(110) [perovskite (100)]", "family": "metals on semiconductors and insulators", "design": {"substrate": "BaSrTi2O6", "film": "LaS", "fit": 1}, "method": "One abrupt interface between two stoichiometric slabs in vacuum, at 0 K, with the film strained to the substrate. Indices are on the axes of each space group's standard setting. Each crystal was relaxed beforehand in r²SCAN+rVV10 in VASP. The learned potential PET-MAD ranked its faces and endings, and with D3 chose the arrangement, and but for magnetic metals and some other magnets set the film's thinning and inner displacements and each slab's far face, which DFT holds as they are. r²SCAN+rVV10 in our DFT code (PAW, 480 eV, dipole correction) relaxed up to 6 Å on each side of the interface, and the same atoms of each slab alone, for up to three pairs of endings. The values are those of the pair with the highest work of separation less the cost of its two cuts, which is the potential's less what the bare slabs gain in DFT. Band edges are those of the unstrained bulk crystals in HSE06, plus any spin–orbit shift from r²SCAN in VASP, lined up by the atoms' potentials in each slab's middle, and followed to the interface along any field there.", "check_against_measurements": {"summary": "The barriers were compared with published measurements on 249 pairs, whatever face was measured and with a pair's two barriers related by its measured gap, and were 0.45 eV off for electrons and 0.53 for holes (root mean square), with the largest misses on wide gaps. Their differences between two substrates under one metal beat predicting none, though for electrons only narrowly without the gaps of over 5 eV, but those between two metals on one substrate didn't: they were 0.44 eV off against 0.38, though 70% of those measured at 0.2 eV or more had the right sign. The works were compared with those of 62 pairs, mostly from liquid drops on ceramics or glass and then raised by 28% (the median by which the solid metals' calculated surface energies exceed their liquids' measured surface tensions), and were 0.76 J/m² too high on average, most of all on nitrides, SiC and diamond, and their differences were worse than predicting none (1.04 against 0.54 J/m²). The dipole is unchecked. Where two metals' barriers were calculated to differ by 0.65 eV or more, the measured difference was typically a third of that, so a ranking of metals is the calculation's, and may not hold in real contacts. The 25 electron barriers that were calculated at 0.6 eV or less, with 1.5 eV or more for holes, were 0.5 eV too low on average. About a fifth of the library was added after this comparison: most of its magnets, ordered alloys and semimetals, every crystal of over 24 atoms, and those with Pr, Nd or a noble gas. Eleven electron barriers with those metals, seven of them Cr's, were then 0.77 eV off, or 0.43 without Cr on BN, which was 2.2 eV too low. Three more were stopped unfinished.", "properties": {"electron barrier": {"bar": "missed, with an error in a change of substrate of 0.63 eV, against a bar of 0.40 and 1.31 for predicting no change", "least_change_taken_as_resolved": "0.65 eV"}, "hole barrier": {"bar": "missed, with an error in a change of substrate of 0.80 eV, against a bar of 0.40 and 1.71 for predicting no change", "least_change_taken_as_resolved": "0.8 eV"}}, "failed": {"a barrier's change between two metals on one substrate": "an error of 0.44 eV, against a bar of 0.40 and 0.38 for predicting no change", "work of separation": "an error in a change of 1.04 J/m², against a bar of 0.45 and 0.54 for predicting no change"}}, "warnings": ["BaSrTi₂O₆ is a small ordered cell, which stands for a crystal whose mixed atoms are usually disordered. Its gap and band edges may differ from a random one's by a few tenths of an eV.", "Nothing tests how far the two crystals would react in time, or whether this interface could be grown. Other faces, endings or oxygen contents can give very different values."], "caution": "Some of these results are doubtful; see the notes after them.", "substrate": {"formula": "BaSrTi2O6", "space_group": "I4mm", "lattice_lengths_A": [5.577, 5.577, 7.928], "face": "(110)", "cells_in_the_ending": 1, "outer_planes_before_relaxing": "Ti₂O₄, BaSrO₂ at 2.0 Å", "on_the_relaxed_bare_face": "each element's outermost atom lies at a depth of 0.0 Å for O, 0.1 Å for Ti, 1.8 Å for Sr and 1.9 Å for Ba", "hse06_gap_eV": 3.31, "r2scan_rvv10_gap_without_spin_orbit_coupling_eV": 2.23, "spin_orbit_coupling_included": true, "bare_ionisation_energy_eV": 7.32, "bare_electron_affinity_eV": 4.01}, "film": {"formula": "LaS", "space_group": "Fm-3m", "lattice_lengths_A": [5.866, 5.866, 5.866], "face": "(100)", "cells_in_the_ending": 1, "outer_planes_before_relaxing": "LaS, LaS at 2.9 Å", "on_the_relaxed_bare_face": "each element's outermost atom lies at a depth of 0.0 Å for S and 0.3 Å for La", "note": "The lattice lengths are the unstrained crystal's, and the bare levels the strained film's.", "bare_work_function_eV": 2.05}, "fit": "2 cells of LaS(100) on 1 of BaSrTi₂O₆(110), with [010] along [1-11], in 31.3 Å² and 66 atoms; the film is strained by −4.4% and −4.9% in the plane and +1.2% along its normal", "values": {"electron_barrier_eV": 0.03, "hole_barrier_eV": 3.28, "work_of_separation_J_per_m2": 3.01, "shortest_distance_across_A": 2.57, "interface_dipole_eV": -1.99}, "standard_errors": {"electron_barrier_eV": 0.2, "hole_barrier_eV": 0.2, "interface_dipole_eV": 0.2}, "definitions": {"electron_barrier_eV": "The substrate's conduction edge less the Fermi level.", "hole_barrier_eV": "The Fermi level less the substrate's valence edge.", "work_of_separation_J_per_m2": "The energy to part the interface into two relaxed slabs, with the film still strained.", "shortest_distance_across_A": "The shortest distance between an atom of the substrate and one of the film.", "interface_dipole_eV": "How far joining raises the film's levels against the substrate's, from where a common vacuum level puts them.", "standard_errors": "Rough allowances for tied endings, a field in a slab, charge in r²SCAN's bands or a semimetal's gap on the k-mesh. They aren't statistical, and leave out the method's own error."}, "search": ["the learned potential PET-MAD, with D3's dispersion, relaxed 32 placings of 2 pairs of endings, and has a work of separation of 3.09 J/m² for this one", "BaSrTi₂O₆ ends, before relaxing and in one cell of its face, in Ti₂O₄, BaSrO₂ at 2.0 Å", "LaS ends, before relaxing and in one cell of its face, in LaS, LaS at 2.9 Å", "BaSrTi₂O₆'s indices are on its ordered cell's axes, and its (110) is the (100) face of its parent perovskite"], "other_endings": [], "bonding": "shortest distance across 2.57 Å (La–O, the film's atom first); contacts within 1.17 times their covalent radii and 0.7 Å of both atoms' shortest: La–O 25.6 per nm² at 2.57–2.60 Å, S–Ti 6.4 per nm² at 2.74 Å", "structure": {"cell_A": [[5.592, 0.0, 0.0], [-0.029, 5.591, 0.0], [0.0, 0.0, 43.2]], "symbols": "Ba Sr O O O Ti Ti O O O Ba Sr O O O Ti Ti O O O Ba Sr O O O Ti Ti O O O Ba Sr O O O Ti Ti O O O Ba Sr O O O Ti Ti O O O La S La S La S La S La S La S La S La S", "substrate_atoms": 50, "positions_from_the_learned_potential_A": [[2.77, 2.82, 6.95], [0.0, 0.01, 7.24], [2.72, 0.03, 6.96], [5.54, 2.87, 6.96], [1.34, 4.23, 8.9], [2.79, 0.01, 8.86], [-0.01, 2.8, 8.86], [4.12, 4.24, 8.89], [1.35, 1.45, 8.89], [4.15, 1.43, 8.87], [5.57, 0.02, 10.92], [2.78, 2.81, 10.91], [5.51, 2.84, 10.89], [2.75, 0.06, 10.89], [4.13, 1.45, 12.84], [-0.01, 2.79, 12.85], [2.77, 5.59, 12.85], [1.33, 1.46, 12.85], [4.11, 4.25, 12.85], [1.32, 4.25, 12.85], [2.76, 2.82, 14.82], [5.58, 0.01, 14.82], [2.74, 0.05, 14.82], [5.53, 2.85, 14.82], [1.32, 4.25, 16.79], [2.77, 5.59, 16.79], [-0.01, 2.79, 16.79], [4.11, 4.25, 16.79], [1.33, 1.46, 16.79], [4.13, 1.45, 16.8], [5.57, 0.02, 18.76], [2.77, 2.8, 18.76], [5.52, 2.84, 18.76], [2.75, 0.06, 18.76], [4.15, 1.43, 20.78], [5.54, 2.83, 20.67], [2.76, 0.03, 20.67], [1.35, 1.44, 20.77], [4.13, 4.23, 20.78], [1.34, 4.23, 20.78], [2.75, 2.83, 22.66], [5.56, 0.04, 22.55], [2.76, 0.04, 22.77], [5.54, 2.83, 22.77], [1.34, 4.23, 24.86], [2.76, 0.04, 24.62], [5.54, 2.83, 24.62], [4.14, 4.23, 24.85], [1.35, 1.43, 24.85], [4.16, 1.43, 24.86], [2.76, 0.03, 35.95], [2.74, 2.83, 36.25], [2.74, 2.83, 33.1], [2.76, 0.03, 33.1], [2.76, 0.03, 30.21], [2.74, 2.83, 29.98], [2.75, 2.83, 26.54], [2.76, 0.03, 27.32], [5.54, 2.83, 35.95], [5.55, 0.03, 36.25], [5.55, 0.03, 33.1], [5.54, 2.83, 33.1], [5.54, 2.83, 30.21], [5.55, 0.03, 29.99], [5.56, 0.03, 26.52], [5.54, 2.83, 27.32]], "relaxed_positions_A": [[2.77, 2.82, 6.95], [0.0, 0.01, 7.24], [2.72, 0.03, 6.96], [5.54, 2.87, 6.96], [1.34, 4.23, 8.9], [2.79, 0.01, 8.86], [-0.01, 2.8, 8.86], [4.12, 4.24, 8.89], [1.35, 1.45, 8.89], [4.15, 1.43, 8.87], [5.57, 0.02, 10.92], [2.78, 2.81, 10.91], [5.51, 2.84, 10.89], [2.75, 0.06, 10.89], [4.13, 1.45, 12.84], [-0.01, 2.79, 12.85], [2.77, 5.59, 12.85], [1.33, 1.46, 12.85], [4.11, 4.25, 12.85], [1.32, 4.25, 12.85], [2.76, 2.82, 14.82], [5.58, 0.01, 14.82], [2.74, 0.05, 14.82], [5.53, 2.85, 14.82], [1.32, 4.25, 16.79], [2.77, 5.59, 16.79], [-0.01, 2.79, 16.79], [4.11, 4.25, 16.79], [1.33, 1.46, 16.79], [4.13, 1.45, 16.8], [5.57, 0.02, 18.76], [2.77, 2.8, 18.76], [5.52, 2.84, 18.76], [2.75, 0.06, 18.76], [4.15, 1.43, 20.79], [5.54, 2.83, 20.68], [2.76, 0.04, 20.68], [1.35, 1.44, 20.78], [4.13, 4.23, 20.78], [1.33, 4.24, 20.79], [2.74, 2.83, 22.65], [5.55, 0.04, 22.52], [2.76, 0.04, 22.81], [5.54, 2.83, 22.81], [1.34, 4.23, 24.91], [2.76, 0.04, 24.64], [5.54, 2.83, 24.64], [4.14, 4.24, 24.89], [1.34, 1.43, 24.89], [4.15, 1.43, 24.91], [2.76, 0.04, 35.98], [2.74, 2.83, 36.28], [2.74, 2.83, 33.14], [2.76, 0.04, 33.13], [2.76, 0.04, 30.28], [2.74, 2.83, 29.99], [2.74, 2.83, 26.57], [2.76, 0.04, 27.38], [5.54, 2.83, 35.98], [5.55, 0.04, 36.28], [5.55, 0.04, 33.14], [5.54, 2.83, 33.13], [5.54, 2.83, 30.28], [5.55, 0.04, 30.0], [5.55, 0.04, 26.55], [5.54, 2.83, 27.38]], "largest_force_eV_per_A": 0.033}, "notes_on_the_results": {"known_limit": "Against measurements of liquid metals on crystals with a gap, this method's works of separation did worse than predicting no change. They are those of ideal, clean faces, and can be many times the measured ones, above all on diamond, SiC and nitrides. Our DFT code often warns that a k-mesh, which is shifted off Γ, lacks the crystal's symmetry. For 107 bulk crystals with that warning, the HSE06 gaps were within 0.1 eV of VASP's. Its effect on the slabs is untested. ", "warnings": ["The Fermi level has reached r²SCAN's own conduction band, whose carriers hold it back, so the barriers are less sure. The edges are read just behind the relaxed atoms."]}, "run_times": ["structure search with the learned potential PET-MAD and D3 (66 atoms): 210 s on 16 vCPUs (AMD EPYC).", "r²SCAN+rVV10 potentials and edges of a bulk crystal in our DFT code (10 atoms): 10 s on 16 vCPUs (AMD EPYC).", "HSE06 band edges of a bulk crystal in our DFT code (10 atoms): 11 s on 16 vCPUs (AMD EPYC).", "r²SCAN+rVV10 relaxation of a slab in our DFT code, 3 runs (16 to 66 atoms): 49 to 191 s each on 16 vCPUs (AMD EPYC, Intel Xeon).", "r²SCAN+rVV10 single point of a slab in our DFT code, 3 runs (16 to 66 atoms): 16 to 101 s each on 16 vCPUs (Intel Xeon)."]}